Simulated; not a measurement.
{"formula": "Ra2MgP2", "space_group": "Cmc2_1", "property": "band gap", "method": {"name": "HSE06, without phonons or spin–orbit coupling, but for the values that name the coupling", "program": "dft", "known_error": "In our tests on 150 semiconductors to which it gave 1 to 4 eV, HSE06 missed the measured gap by 0.3 eV on average, and was up to about 1 eV too narrow in ionic ones."}, "notes": ["The change that spin–orbit coupling makes to the gap is from HSE06 made self-consistent with it.", "The remaining notes are on the crystal's structure and ground state.", "Nearly all the compounds of Ra from which the hull is built are copies of like elements' compounds, so a missing competing phase is likelier than usual."], "values": {"band_gap_eV": 1.43, "gap_type": "direct", "valence_top_at": "Γ", "conduction_bottom_at": "Γ", "least_direct_gap_eV": 1.43, "band_gap_with_spin_orbit_eV": 1.39, "least_direct_gap_with_spin_orbit_eV": 1.39}, "structure": {"cell": {"a": 4.544, "b": 17.261, "c": 8.276}, "sites": [["Ra", "4a", 0, 0.046, 0], ["Ra", "4a", 0, 0.2036, 0.3277], ["Mg", "4a", 0, 0.4081, 0.1381], ["P", "4a", 0, 0.1648, 0.7036], ["P", "4a", 0, 0.4464, 0.8093]], "relaxed_in": "r²SCAN+rVV10", "starting_structure": "a guess, made by putting other elements into another crystal's structure, with its cell estimated from like compounds, by learned potentials and a fit to DFT's volumes"}, "ground_state": {"method": "r²SCAN+rVV10", "program": "dft", "energy_above_hull_meV_per_atom": 17, "band_gap_eV": 1.13, "band_gap_with_spin_orbit_eV": 1.11, "magnetic_order": "none"}, "run_times": {"this_property": ["HSE06 single point with band energies (10 atoms, 48 k-points, bands at 2 k-points): 40 s on 32 vCPUs (Intel Xeon).", "HSE06 single point (10 atoms, 10 k-points): 10 s on 16 vCPUs (Intel Xeon).", "HSE06+SOC single point (10 atoms, 10 k-points): 4.0 min on 32 vCPUs (Intel Xeon).", "Together these used 2.5 vCPU-hours."]}}